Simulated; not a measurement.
{"formula": "CaBi4Si3O13", "space_group": "P6_3", "property": "phonon spectrum", "method": {"name": "harmonic phonons by finite displacements in r²SCAN", "program": "The DFT code for the forces and phonopy 4.13 for the interpolation, with our own scripts for the force constants and sums", "known_error": "In our tests of r²SCAN on insulators without moments, the highest optical frequency at Γ, without any longitudinal shift, was typically 1.3% from the measured one (91 crystals) and the entropy at 298 K 1.2% (62), with nine in ten within about 6 and 4%, but one soft polar mode was 30% too low."}, "notes": ["The force constants are from frozen waves at 4 distinct wavevectors, on a superlattice that is at least 14 Å across.", "The LO–TO splitting is from Born charges and ε∞ found by perturbation theory with r²SCAN.", "The sums over the modes are given whether or not the crystal survives to each temperature, and leave out anharmonicity and thermal expansion.", "An instability between the calculated wavevectors could be missed, as could a weak one to a uniform strain.", "The Debye temperature is that of a Debye spectrum with the same mean frequency, and can lie far from the usual one, which rests on the sound waves.", "The dispersion's lines are in the reciprocal axes of the conventional cell, and run from Γ up to the wave that doubles the primitive cell. A point with * is interpolated, which is least sure for the lowest branches, and can make a real mode imaginary. At ζ = 0 the longitudinal modes have their shift for that direction. Only the lowest and the highest modes are listed, and … stands for the rest.", "The vibrations are calculated without spin–orbit coupling, which can shift them with such heavy atoms.", "The remaining notes are on the crystal's structure and ground state.", "With spin–orbit coupling a gap in r²SCAN is usually too narrow, so it needn't be nearer the real one than the gap without."], "caution": "The crystal's structure or ground state is in some doubt; see the notes after the results.", "values": {"has_imaginary_modes": false, "highest_frequency_cm-1": 1022, "optical_frequencies_at_gamma_cm-1": [38, 38, 54, 54, 54, 59, 67, 67, 69, 69, 73, 76, 76, 85, 91, 92, 92, 93, 99, 99, 108, 113, 113, 120, 125, 131, 131, 137, 137, 143, 160, 160, 165, 167, 167, 169, 177, 177, 178, 178, 181, 194, 199, 199, 220, 221, 221, 223, 223, 232, 240, 240, 246, 246, 251, 257, 271, 277, 289, 289, 291, 295, 304, 304, 339, 345, 345, 346, 350, 350, 373, 373, 373, 373, 403, 416, 416, 419, 434, 451, 451, 471, 471, 471, 471, 471, 477, 477, 494, 494, 497, 505, 517, 539, 548, 548, 565, 570, 570, 830, 830, 830, 832, 832, 832, 853, 853, 854, 857, 859, 859, 908, 909, 909, 917, 927, 927, 942, 942, 949, 949, 978, 1022], "frequencies_at_zone_boundary_cm-1": {"M": [32, 41, 45, 48, 51, 53, 57, 61, 63, 63, 72, 72, 74, 75, 78, 82, 86, 87, 92, 93, 95, 100, 103, 104, 107, 115, 117, 120, 120, 126, 133, 136, 143, 151, 160, 162, 170, 171, 173, 177, 184, 192, 193, 199, 202, 206, 207, 214, 218, 223, 230, 234, 238, 241, 246, 248, 251, 257, 267, 277, 281, 281, 292, 303, 308, 310, 318, 327, 342, 344, 349, 351, 355, 363, 370, 379, 388, 399, 406, 413, 432, 433, 448, 454, 467, 470, 471, 475, 479, 486, 487, 490, 492, 495, 513, 516, 540, 549, 558, 571, 572, 573, 830, 830, 831, 832, 832, 832, 852, 852, 853, 858, 859, 860, 906, 907, 912, 916, 931, 934, 942, 947, 952, 996, 1001, 1018], "A": [43, 43, 49, 49, 53, 53, 69, 69, 70, 70, 75, 75, 79, 79, 82, 82, 92, 92, 92, 92, 98, 98, 106, 106, 117, 117, 124, 124, 125, 125, 147, 147, 149, 149, 164, 164, 164, 164, 177, 177, 178, 178, 184, 184, 192, 192, 206, 206, 225, 225, 235, 235, 243, 243, 244, 244, 246, 246, 255, 255, 293, 293, 306, 306, 306, 306, 325, 325, 340, 340, 357, 357, 379, 379, 384, 384, 395, 395, 422, 422, 430, 430, 435, 435, 469, 469, 474, 474, 482, 482, 484, 484, 494, 494, 525, 525, 550, 550, 554, 554, 555, 555, 830, 830, 840, 840, 847, 847, 859, 859, 866, 866, 885, 885, 917, 917, 917, 917, 918, 918, 938, 938, 944, 944, 995, 995], "L": [46, 46, 52, 52, 57, 57, 63, 63, 68, 68, 71, 71, 75, 75, 82, 82, 88, 88, 95, 95, 100, 100, 107, 107, 114, 114, 120, 120, 133, 133, 138, 138, 149, 149, 160, 160, 171, 171, 176, 176, 181, 181, 196, 196, 206, 206, 218, 218, 229, 229, 235, 235, 239, 239, 244, 244, 251, 251, 259, 259, 277, 277, 302, 302, 311, 311, 330, 330, 347, 347, 359, 359, 375, 375, 380, 380, 386, 386, 413, 413, 424, 424, 445, 445, 470, 470, 479, 479, 482, 482, 485, 485, 494, 494, 522, 522, 546, 546, 552, 552, 561, 561, 831, 831, 839, 839, 846, 846, 863, 863, 866, 866, 869, 869, 904, 904, 918, 918, 932, 932, 942, 942, 954, 954, 994, 994]}, "dispersion_cm-1": {"(ζ, 0, 0)": {"ζ = 0": [0, 0, 0, 38, 38, 54, 54, 54, 59, 67, 68, 69, 69, 73, 76, 76, 85, 91, 93, 93, "…", 947, 949, 978, 1011, 1022], "ζ = 1/4*": [23, 25, 41, 42, 46, 50, 54, 56, 63, 67, 67, 68, 74, 75, 76, "…", 947, 949, 985, 1008, 1020], "ζ = 1/2": [32, 41, 45, 48, 51, 53, 57, 61, 63, 63, 71, 72, 74, 75, 78, 83, "…", 947, 952, 996, 1001, 1018]}, "(ζ, ζ, 0)": {"ζ = 0": [0, 0, 0, 38, 38, 54, 54, 54, 59, 67, 68, 69, 69, 73, 76, 76, 85, 91, 93, 93, "…", 947, 949, 978, 1011, 1022], "ζ = 1/3*": [41, 41, 43, 53, 54, 54, 58, 59, 59, 69, 69, 70, 73, 73, 79, 82, 82, 84, 95, 95, 99, 100, 100, "…", 933, 939, 952, 952, 997, 1008, 1008], "ζ = 1/2": [32, 41, 45, 48, 51, 53, 57, 61, 63, 63, 71, 72, 74, 75, 78, 83, "…", 947, 952, 996, 1001, 1018]}, "(0, 0, ζ)": {"ζ = 0": [0, 0, 0, 38, 38, 54, 54, 59, 61, 67, 67, 69, 69, 74, 76, 76, 85, 93, 93, 93, 99, 99, 105, 108, "…", 937, 942, 942, 949, 949, 979, 1022], "ζ = 1/4*": [26, 28, 49, 50, 53, 53, 54, 65, 66, 67, 69, 72, 72, 73, 81, "…", 942, 943, 948, 982, 1013], "ζ = 1/2": [43, 43, 49, 49, 53, 53, 69, 69, 70, 70, 75, 75, 79, 79, 82, 82, 92, 92, 92, 92, 98, 98, 106, 106, 117, 117, 124, 124, 125, 125, "…", 917, 917, 918, 918, 938, 938, 944, 944, 995, 995]}}, "density_of_states": {"bin_width_cm-1": 100, "percent_of_modes": [17, 18, 15, 12, 13, 6, 0, 0, 10, 9, 1]}, "mean_frequency_cm-1": 381, "mean_frequency_by_element_cm-1": {"Ca": 204, "Bi": 100, "Si": 579, "O": 434}, "debye_temperature_of_the_mean_frequency_K": 730, "widest_gap_cm-1": 255, "branch_groups": [{"branches": 96, "range_cm-1": [0, 525], "kinetic_energy_percent": {"O": 59, "Bi": 25}}, {"branches": 6, "range_cm-1": [539, 573], "kinetic_energy_percent": {"O": 78, "Si": 20}}, {"branches": 12, "range_cm-1": [828, 897], "kinetic_energy_percent": {"O": 78, "Si": 22}}, {"branches": 12, "range_cm-1": [903, 1022], "kinetic_energy_percent": {"O": 58, "Si": 42}}], "zero_point_energy_meV_per_atom": 70.8, "vibrational_free_energy_meV_per_atom": {"50 K": 70, "100 K": 68, "200 K": 56, "298 K": 36, "600 K": -58, "1000 K": -238}, "vibrational_entropy_J_per_K_mol_atoms": {"50 K": 2.6, "100 K": 7.3, "200 K": 15.7, "298 K": 22.4, "600 K": 36.9, "1000 K": 48.9}, "isochoric_heat_capacity_J_per_K_mol_atoms": {"50 K": 4.5, "100 K": 9.2, "200 K": 15.1, "298 K": 18.4, "600 K": 22.6, "1000 K": 24.0}, "isochoric_specific_heat_at_298_K_J_per_g_K": 0.332, "mean_on_site_force_constant_N_per_m": {"Ca": 118, "Bi": 184, "Si": 714, "O": 246}, "rms_displacement_along_one_axis_at_298_K_Å": {"Ca": 0.104, "Bi": 0.084, "Si": 0.074, "O": 0.112}, "rms_displacement_along_one_axis_at_0_K_Å": {"Ca": 0.052, "Bi": 0.032, "Si": 0.042, "O": 0.063}, "rms_displacement_by_axis_at_298_K_Å": {"Ca": {"c": 0.078, "perpendicular to c": 0.115}, "Bi": {"c": 0.081, "perpendicular to c": 0.086}, "Si": {"c": 0.078, "perpendicular to c": 0.072}, "O": {"c": 0.115, "perpendicular to c": 0.111}}}, "structure": {"cell": {"a": 9.638, "c": 7.073}, "sites": [["Ca", "2b", "1/3", "2/3", -0.0031], ["Bi", "2b", "1/3", "2/3", 0.4762], ["Bi", "6c", 0.0167, 0.2409, 0.7284], ["Si", "6c", 0.0259, 0.6194, 0.7608], ["O", "2a", 0, 0, 0.1712], ["O", "6c", 0.0759, 0.7428, 0.9411], ["O", "6c", 0.0928, 0.7469, 0.5828], ["O", "6c", 0.1272, 0.5265, 0.7651], ["O", "6c", 0.1649, 0.5032, 0.2512]], "relaxed_in": "r²SCAN", "starting_structure": "a guess, made by putting other elements into another crystal's structure, and relaxing or resizing it with learned potentials"}, "ground_state": {"method": "r²SCAN", "program": "dft", "energy_above_hull_meV_per_atom": 9, "magnetic_order": "none"}, "notes_on_the_results": {"notes": ["The optical frequencies at Γ are without the shift of the longitudinal modes, which takes none above the highest.", "The zone's boundary is listed only where a wave doubles the cell. The softest mode there has 64% of its kinetic energy on Bi and 29% on O, and moves the atoms mostly perpendicular to c. O moves furthest.", "The remaining notes are on the crystal's structure and ground state.", "The ground state's band edges weren't searched for again with spin–orbit coupling, so its gap with that may be too wide.", "Without spin–orbit coupling, a wide gap in r²SCAN of an oxide of Bi is typically within about 10% of the measured edge of absorption."]}, "run_times": {"this_property": ["r²SCAN single point, 190 runs: from 35 s (42 atoms, 48 k-points) to 4.5 min (84 atoms, 24 k-points) on 16 vCPUs, summing to 6.4 h.", "r²SCAN DFPT permittivity and Born charges with their ground state (42 atoms, 36 k-points, further k-points of its own for the field's response): 1.7 min on 16 vCPUs (Intel Xeon).", "phonopy, phonon spectrum and thermal properties from given force constants (42 atoms): 13 s on 4 vCPUs (AMD EPYC).", "phonopy, phonon density of states from given force constants (42 atoms): 5 s on 4 vCPUs (AMD EPYC).", "phonopy, phonon dispersion from given force constants (42 atoms): 3 s on 4 vCPUs (AMD EPYC).", "Together these used 103 vCPU-hours."]}}